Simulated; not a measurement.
{"material": "F-43m ZnSe(110) on Fm-3m MgO(100)", "family": "junctions of semiconductors and insulators", "design": {"substrate": "MgO", "film": "ZnSe", "fit": 1}, "method": "One abrupt interface between two stoichiometric slabs in vacuum, at 0 K, with the film strained to the substrate. Indices are on the axes of each space group's standard setting. Each crystal was relaxed beforehand in r²SCAN+rVV10 in VASP. The learned potential PET-MAD ranked its faces and endings, and with D3 chose the arrangement, and but for magnetic metals and some other magnets set the film's thinning and inner displacements and each slab's far face, which DFT holds as they are. r²SCAN+rVV10 in our DFT code (PAW, 480 eV, dipole correction) relaxed up to 6 Å on each side of the interface, and the same atoms of each slab alone, for up to three pairs of endings. The values are those of the pair with the highest work of separation less the cost of its two cuts, which is the potential's less what the bare slabs gain in DFT. Band edges are those of the unstrained bulk crystals in HSE06, plus any spin–orbit shift from r²SCAN in VASP, lined up by the atoms' potentials in each slab's middle, and followed to the interface along any field there.", "check_against_measurements": {"summary": "The valence offsets were compared with published measurements on 103 pairs, whatever face was measured, and the conduction offsets on 40, many of them derived from measured gaps. They were 0.91 and 0.93 eV off (root mean square). Half of the valence offsets were within 0.38 eV, but 19 missed by over 1 eV, and the worst by 3.9 eV. Sorted afterwards, those with a face that is said to be made neutral by a partly filled plane, or with a warning of a field, did no better than predicting no change, and those with a gap of over 6 eV were about 1.2 eV off. The work and the dipole are unchecked. About a fifth of the library was added after this comparison: most of its magnets, ordered alloys and semimetals, every crystal of over 24 atoms, and those with Pr, Nd or a noble gas.", "properties": {"valence offset": {"bar": "missed, with a mean error in a change of 0.92 eV, against a bar of 0.35 and 1.76 for predicting no change", "least_change_taken_as_resolved": "0.95 eV"}, "conduction offset": {"bar": "missed, with a mean error in a change of 0.70 eV, against a bar of 0.35 and 1.42 for predicting no change", "least_change_taken_as_resolved": "0.95 eV"}}}, "known_limit": "Our DFT code often warns that a k-mesh, which is shifted off Γ, lacks the crystal's symmetry. For 107 bulk crystals with that warning, the HSE06 gaps were within 0.1 eV of VASP's. Its effect on the slabs is untested.", "warnings": ["Nothing tests how far the two crystals would react in time, or whether this interface could be grown. Other faces, endings or oxygen contents can give very different values."], "substrate": {"formula": "MgO", "space_group": "Fm-3m", "lattice_lengths_A": [4.185, 4.185, 4.185], "face": "(100)", "cells_in_the_ending": 1, "outer_planes_before_relaxing": "MgO, MgO at 2.1 Å", "on_the_relaxed_bare_face": "each element's outermost atom lies at a depth of 0.0 Å for O and 0.0 Å for Mg", "hse06_gap_eV": 6.69, "r2scan_rvv10_gap_without_spin_orbit_coupling_eV": 5.78, "spin_orbit_coupling_included": false, "bare_ionisation_energy_eV": 6.3, "bare_electron_affinity_eV": -0.39}, "film": {"formula": "ZnSe", "space_group": "F-43m", "lattice_lengths_A": [5.645, 5.645, 5.645], "face": "(110)", "cells_in_the_ending": 1, "outer_planes_before_relaxing": "ZnSe, ZnSe at 2.0 Å", "on_the_relaxed_bare_face": "each element's outermost atom lies at a depth of 0.0 Å for Se and 0.6 Å for Zn", "note": "The lattice lengths are the unstrained crystal's, and the bare levels the strained film's.", "hse06_gap_eV": 2.34, "r2scan_rvv10_gap_without_spin_orbit_coupling_eV": 1.87, "spin_orbit_coupling_included": true, "bare_ionisation_energy_eV": 6.17, "bare_electron_affinity_eV": 3.83}, "fit": "3 cells of ZnSe(110) on 8 of MgO(100), with [001] along [011], in 70.0 Å² and 204 atoms; the film is strained by +4.8% and −1.1% in the plane and −1.7% along its normal", "values": {"valence_offset_eV": 0.49, "conduction_offset_eV": -3.86, "work_of_separation_J_per_m2": 0.29, "shortest_distance_across_A": 2.91, "interface_dipole_eV": 0.37, "alignment": "straddling (type I), with the lower conduction edge in ZnSe and the higher valence edge in ZnSe"}, "standard_errors": {}, "definitions": {"valence_offset_eV": "The film's valence edge less the substrate's.", "conduction_offset_eV": "The film's conduction edge less the substrate's.", "work_of_separation_J_per_m2": "The energy to part the interface into two relaxed slabs, with the film still strained.", "shortest_distance_across_A": "The shortest distance between an atom of the substrate and one of the film.", "interface_dipole_eV": "How far joining raises the film's levels against the substrate's, from where a common vacuum level puts them."}, "search": ["the learned potential PET-MAD, with D3's dispersion, relaxed 32 placings, and has a work of separation of 0.51 J/m² for this one", "MgO ends, before relaxing and in one cell of its face, in MgO, MgO at 2.1 Å", "ZnSe ends, before relaxing and in one cell of its face, in ZnSe, ZnSe at 2.0 Å"], "other_endings": [], "bonding": "shortest distance across 2.91 Å (Se–Mg, the film's atom first); contacts within 1.17 times their covalent radii and 0.7 Å of both atoms' shortest: Se–Mg 1.4 per nm² at 2.91 Å", "structure": {"cell_A": [[5.918, 0.0, 0.0], [0.0, 11.836, 0.0], [0.0, 0.0, 51.2]], "symbols": "Mg O Mg O Mg O Mg O Mg O Mg O Mg O Mg O Mg O Mg O Mg O Mg O Mg O Mg O Mg O Mg O Mg O Mg O Mg O Mg O Mg O Mg O Mg O Mg O Mg O Mg O Mg O Mg O Mg O Mg O Mg O Mg O Mg O Mg O Mg O Mg O Mg O Mg O Mg O Mg O Mg O Mg O Mg O Mg O Mg O Mg O Mg O Mg O Mg O Mg O Mg O Mg O Mg O Mg O Mg O Mg O Mg O Mg O Mg O Mg O Mg O Mg O Mg O Mg O Mg O Mg O Mg O Mg O Mg O Mg O Mg O Mg O Zn Se Zn Se Zn Se Zn Se Zn Se Zn Se Zn Se Zn Se Zn Se Zn Se Zn Se Zn Se Zn Se Zn Se Zn Se Zn Se Zn Se Zn Se Zn Se Zn Se Zn Se Zn Se Zn Se Zn Se Zn Se Zn Se Zn Se Zn Se Zn Se Zn Se", "substrate_atoms": 144, "positions_from_the_learned_potential_A": [[5.92, 11.84, 6.84], [1.48, 1.48, 6.83], [1.48, 1.48, 8.93], [5.92, 11.84, 8.95], [2.96, 2.96, 11.03], [1.48, 1.48, 11.04], [1.48, 1.48, 13.13], [0.0, 2.96, 13.13], [0.0, 0.0, 15.22], [1.48, 1.48, 15.22], [1.48, 1.48, 17.31], [2.96, 0.0, 17.31], [5.92, 0.0, 19.41], [1.48, 1.48, 19.38], [1.48, 1.48, 21.49], [5.92, 0.0, 21.46], [0.01, 11.84, 23.57], [1.5, 1.46, 23.55], [5.92, 2.96, 6.84], [1.48, 4.44, 6.83], [1.48, 4.44, 8.93], [5.92, 2.96, 8.95], [2.96, 5.92, 11.03], [1.48, 4.44, 11.04], [1.48, 4.44, 13.13], [0.0, 5.92, 13.13], [0.0, 2.96, 15.22], [1.48, 4.44, 15.22], [1.48, 4.44, 17.31], [2.96, 2.96, 17.31], [5.92, 2.96, 19.42], [1.48, 4.44, 19.39], [1.47, 4.44, 21.53], [5.92, 2.96, 21.48], [0.01, 2.94, 23.65], [1.49, 4.43, 23.6], [5.92, 5.92, 6.84], [1.48, 7.4, 6.83], [1.48, 7.4, 8.93], [5.92, 5.92, 8.95], [2.96, 8.88, 11.03], [1.48, 7.4, 11.04], [1.48, 7.4, 13.13], [0.0, 8.88, 13.13], [0.0, 5.92, 15.22], [1.48, 7.4, 15.22], [1.48, 7.4, 17.31], [2.96, 5.92, 17.31], [5.92, 5.92, 19.43], [1.48, 7.4, 19.39], [1.47, 7.4, 21.53], [5.92, 5.92, 21.5], [0.01, 5.92, 23.7], [1.49, 7.42, 23.6], [5.92, 8.88, 6.84], [1.48, 10.36, 6.83], [1.48, 10.36, 8.93], [5.92, 8.88, 8.95], [2.96, 11.84, 11.03], [1.48, 10.36, 11.04], [1.48, 10.36, 13.13], [5.92, 11.84, 13.13], [0.0, 8.88, 15.22], [1.48, 10.36, 15.22], [1.48, 10.36, 17.31], [2.96, 8.88, 17.31], [5.92, 8.87, 19.42], [1.48, 10.35, 19.38], [1.48, 10.35, 21.49], [5.92, 8.88, 21.48], [0.01, 8.9, 23.65], [1.5, 10.37, 23.55], [2.96, 11.84, 6.84], [4.44, 1.48, 6.83], [4.44, 1.48, 8.93], [2.96, 11.84, 8.95], [5.92, 2.96, 11.03], [4.44, 1.48, 11.04], [4.44, 1.48, 13.13], [2.96, 2.96, 13.13], [2.96, 0.0, 15.22], [4.44, 1.48, 15.22], [4.44, 1.48, 17.31], [5.92, 0.0, 17.31], [2.96, 0.0, 19.41], [4.44, 1.48, 19.38], [4.44, 1.48, 21.5], [2.96, 0.0, 21.45], [2.95, 11.84, 23.54], [4.43, 1.46, 23.57], [2.96, 2.96, 6.84], [4.44, 4.44, 6.83], [4.44, 4.44, 8.93], [2.96, 2.96, 8.95], [5.92, 5.92, 11.03], [4.44, 4.44, 11.04], [4.44, 4.44, 13.13], [2.96, 5.92, 13.13], [2.96, 2.96, 15.22], [4.44, 4.44, 15.22], [4.44, 4.44, 17.31], [5.92, 2.96, 17.31], [2.96, 2.97, 19.42], [4.44, 4.44, 19.39], [4.45, 4.44, 21.54], [2.96, 2.97, 21.47], [2.95, 2.95, 23.57], [4.43, 4.42, 23.63], [2.96, 5.92, 6.84], [4.44, 7.4, 6.83], [4.44, 7.4, 8.93], [2.96, 5.92, 8.95], [5.92, 8.88, 11.03], [4.44, 7.4, 11.04], [4.44, 7.4, 13.13], [2.96, 8.88, 13.13], [2.96, 5.92, 15.22], [4.44, 7.4, 15.22], [4.44, 7.4, 17.31], [5.92, 5.92, 17.31], [2.96, 5.92, 19.43], [4.44, 7.39, 19.39], [4.45, 7.4, 21.53], [2.96, 5.92, 21.5], [2.96, 5.92, 23.61], [4.43, 7.42, 23.63], [2.96, 8.88, 6.84], [4.44, 10.36, 6.83], [4.44, 10.36, 8.93], [2.96, 8.88, 8.95], [5.92, 11.84, 11.03], [4.44, 10.36, 11.04], [4.44, 10.36, 13.13], [2.96, 11.84, 13.13], [2.96, 8.88, 15.22], [4.44, 10.36, 15.22], [4.44, 10.36, 17.31], [5.92, 8.88, 17.31], [2.96, 8.87, 19.42], [4.44, 10.35, 19.38], [4.44, 10.35, 21.5], [2.96, 8.87, 21.47], [2.95, 8.89, 23.57], [4.43, 10.37, 23.57], [1.85, 5.96, 43.74], [3.01, 7.93, 44.37], [4.38, 3.98, 42.37], [5.86, 5.96, 42.28], [1.44, 5.95, 40.31], [2.92, 3.98, 40.35], [4.39, 3.98, 38.37], [5.87, 5.95, 38.37], [1.44, 5.95, 36.41], [2.91, 3.98, 36.41], [4.39, 3.98, 34.45], [5.87, 5.95, 34.45], [1.44, 5.95, 32.49], [2.91, 3.98, 32.49], [4.4, 3.98, 30.57], [5.87, 5.95, 30.51], [1.44, 5.95, 28.56], [2.89, 3.98, 28.59], [4.75, 3.99, 27.11], [0.03, 5.96, 26.55], [1.85, 9.9, 43.74], [3.01, 0.04, 44.37], [4.38, 7.93, 42.37], [5.86, 9.9, 42.28], [1.44, 9.9, 40.31], [2.92, 7.93, 40.35], [4.39, 7.92, 38.37], [5.87, 9.89, 38.37], [1.44, 9.89, 36.41], [2.91, 7.92, 36.41], [4.39, 7.92, 34.45], [5.87, 9.89, 34.45], [1.44, 9.89, 32.49], [2.91, 7.92, 32.49], [4.4, 7.93, 30.58], [5.87, 9.9, 30.51], [1.43, 9.89, 28.54], [2.89, 7.92, 28.59], [4.75, 7.92, 27.12], [0.03, 9.88, 26.52], [1.85, 2.01, 43.74], [3.01, 3.98, 44.37], [4.38, 0.04, 42.37], [5.86, 2.01, 42.28], [1.44, 2.01, 40.31], [2.92, 0.03, 40.35], [4.39, 0.03, 38.37], [5.87, 2.0, 38.37], [1.44, 2.0, 36.41], [2.91, 0.03, 36.41], [4.39, 0.03, 34.45], [5.87, 2.0, 34.45], [1.44, 2.0, 32.49], [2.91, 0.03, 32.49], [4.39, 0.03, 30.56], [5.87, 2.0, 30.5], [1.43, 2.02, 28.54], [2.89, 0.03, 28.56], [4.78, 0.04, 27.11], [0.03, 2.03, 26.52]], "relaxed_positions_A": [[5.92, 11.84, 6.84], [1.48, 1.48, 6.83], [1.48, 1.48, 8.93], [5.92, 11.84, 8.95], [2.96, 2.96, 11.03], [1.48, 1.48, 11.04], [1.48, 1.48, 13.13], [0.0, 2.96, 13.13], [0.0, 0.0, 15.22], [1.48, 1.48, 15.22], [1.48, 1.48, 17.31], [2.96, 0.0, 17.31], [5.92, 0.0, 19.4], [1.48, 1.48, 19.41], [1.48, 1.48, 21.5], [5.92, 0.0, 21.49], [0.01, 11.84, 23.57], [1.49, 1.47, 23.59], [5.92, 2.96, 6.84], [1.48, 4.44, 6.83], [1.48, 4.44, 8.93], [5.92, 2.96, 8.95], [2.96, 5.92, 11.03], [1.48, 4.44, 11.04], [1.48, 4.44, 13.13], [0.0, 5.92, 13.13], [0.0, 2.96, 15.22], [1.48, 4.44, 15.22], [1.48, 4.44, 17.31], [2.96, 2.96, 17.31], [5.92, 2.96, 19.41], [1.48, 4.44, 19.42], [1.48, 4.44, 21.53], [5.92, 2.96, 21.52], [0.01, 2.94, 23.62], [1.49, 4.43, 23.64], [5.92, 5.92, 6.84], [1.48, 7.4, 6.83], [1.48, 7.4, 8.93], [5.92, 5.92, 8.95], [2.96, 8.88, 11.03], [1.48, 7.4, 11.04], [1.48, 7.4, 13.13], [0.0, 8.88, 13.13], [0.0, 5.92, 15.22], [1.48, 7.4, 15.22], [1.48, 7.4, 17.31], [2.96, 5.92, 17.31], [5.92, 5.92, 19.42], [1.48, 7.39, 19.42], [1.48, 7.4, 21.53], [5.91, 5.92, 21.54], [0.02, 5.92, 23.66], [1.49, 7.41, 23.64], [5.92, 8.88, 6.84], [1.48, 10.36, 6.83], [1.48, 10.36, 8.93], [5.92, 8.88, 8.95], [2.96, 11.84, 11.03], [1.48, 10.36, 11.04], [1.48, 10.36, 13.13], [5.92, 11.84, 13.13], [0.0, 8.88, 15.22], [1.48, 10.36, 15.22], [1.48, 10.36, 17.31], [2.96, 8.88, 17.31], [5.92, 8.87, 19.41], [1.48, 10.35, 19.41], [1.48, 10.36, 21.5], [5.92, 8.87, 21.52], [0.01, 8.89, 23.62], [1.49, 10.37, 23.59], [2.96, 11.84, 6.84], [4.44, 1.48, 6.83], [4.44, 1.48, 8.93], [2.96, 11.84, 8.95], [5.92, 2.96, 11.03], [4.44, 1.48, 11.04], [4.44, 1.48, 13.13], [2.96, 2.96, 13.13], [2.96, 0.0, 15.22], [4.44, 1.48, 15.22], [4.44, 1.48, 17.31], [5.92, 0.0, 17.31], [2.96, 0.0, 19.4], [4.44, 1.48, 19.41], [4.44, 1.48, 21.5], [2.96, 0.0, 21.48], [2.96, 11.83, 23.55], [4.43, 1.47, 23.63], [2.96, 2.96, 6.84], [4.44, 4.44, 6.83], [4.44, 4.44, 8.93], [2.96, 2.96, 8.95], [5.92, 5.92, 11.03], [4.44, 4.44, 11.04], [4.44, 4.44, 13.13], [2.96, 5.92, 13.13], [2.96, 2.96, 15.22], [4.44, 4.44, 15.22], [4.44, 4.44, 17.31], [5.92, 2.96, 17.31], [2.96, 2.96, 19.41], [4.44, 4.44, 19.42], [4.44, 4.44, 21.53], [2.97, 2.96, 21.51], [2.95, 2.94, 23.58], [4.43, 4.42, 23.71], [2.96, 5.92, 6.84], [4.44, 7.4, 6.83], [4.44, 7.4, 8.93], [2.96, 5.92, 8.95], [5.92, 8.88, 11.03], [4.44, 7.4, 11.04], [4.44, 7.4, 13.13], [2.96, 8.88, 13.13], [2.96, 5.92, 15.22], [4.44, 7.4, 15.22], [4.44, 7.4, 17.31], [5.92, 5.92, 17.31], [2.96, 5.92, 19.42], [4.44, 7.39, 19.42], [4.44, 7.4, 21.53], [2.97, 5.92, 21.53], [2.95, 5.92, 23.62], [4.43, 7.41, 23.7], [2.96, 8.88, 6.84], [4.44, 10.36, 6.83], [4.44, 10.36, 8.93], [2.96, 8.88, 8.95], [5.92, 11.84, 11.03], [4.44, 10.36, 11.04], [4.44, 10.36, 13.13], [2.96, 11.84, 13.13], [2.96, 8.88, 15.22], [4.44, 10.36, 15.22], [4.44, 10.36, 17.31], [5.92, 8.88, 17.31], [2.96, 8.87, 19.41], [4.44, 10.35, 19.41], [4.44, 10.36, 21.5], [2.97, 8.87, 21.51], [2.95, 8.89, 23.58], [4.43, 10.37, 23.62], [1.83, 5.96, 43.76], [2.99, 7.94, 44.39], [4.37, 3.99, 42.39], [5.84, 5.96, 42.3], [1.43, 5.96, 40.33], [2.91, 3.99, 40.36], [4.38, 3.98, 38.39], [5.85, 5.96, 38.39], [1.42, 5.96, 36.43], [2.89, 3.98, 36.43], [4.38, 3.98, 34.47], [5.85, 5.96, 34.47], [1.42, 5.96, 32.51], [2.89, 3.98, 32.51], [4.39, 3.98, 30.56], [5.86, 5.96, 30.55], [1.42, 5.95, 28.55], [2.89, 3.99, 28.59], [4.71, 4.0, 27.02], [0.04, 5.96, 26.57], [1.83, 9.91, 43.76], [2.99, 0.04, 44.39], [4.37, 7.94, 42.39], [5.84, 9.91, 42.3], [1.43, 9.91, 40.33], [2.91, 7.93, 40.36], [4.38, 7.93, 38.39], [5.85, 9.9, 38.39], [1.42, 9.9, 36.43], [2.89, 7.93, 36.43], [4.38, 7.93, 34.47], [5.85, 9.9, 34.47], [1.42, 9.9, 32.51], [2.89, 7.93, 32.51], [4.39, 7.93, 30.56], [5.86, 9.9, 30.55], [1.4, 9.88, 28.54], [2.88, 7.93, 28.6], [4.71, 7.91, 27.03], [0.01, 9.9, 26.56], [1.83, 2.02, 43.76], [2.99, 3.99, 44.39], [4.37, 0.05, 42.39], [5.84, 2.02, 42.3], [1.43, 2.02, 40.33], [2.91, 0.04, 40.36], [4.38, 0.04, 38.39], [5.85, 2.01, 38.39], [1.42, 2.01, 36.43], [2.89, 0.04, 36.43], [4.38, 0.04, 34.47], [5.85, 2.01, 34.47], [1.42, 2.01, 32.51], [2.89, 0.04, 32.51], [4.38, 0.04, 30.56], [5.86, 2.01, 30.55], [1.4, 2.03, 28.54], [2.86, 0.04, 28.6], [4.72, 0.04, 27.09], [0.01, 2.02, 26.56]], "largest_force_eV_per_A": 0.077}, "run_times": ["structure search with the learned potential PET-MAD and D3 (204 atoms): 279 s on 16 vCPUs (AMD EPYC).", "r²SCAN+rVV10 potentials and edges of a bulk crystal in our DFT code, 2 runs (2 atoms): 5 to 6 s each on 16 vCPUs (Intel Xeon).", "HSE06 band edges of a bulk crystal in our DFT code, 2 runs (2 atoms): 4 to 6 s each on 16 vCPUs (AMD EPYC).", "r²SCAN+rVV10 relaxation of a slab in our DFT code, 3 runs (60 to 204 atoms): 32 to 1,735 s each on 16 vCPUs (AMD EPYC, Intel Xeon).", "r²SCAN+rVV10 single point of a slab in our DFT code, 3 runs (60 to 204 atoms): 38 to 286 s each on 16 vCPUs (AMD EPYC)."]}